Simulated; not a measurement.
{"reaction": "RuO4 + SiCl(CH3)3 → RuO3(Si(CH3)3(O))Cl", "what": "Addition in the gas: the Si–Cl bond of SiCl(CH3)3 adds across Ru=O, with Cl going to Ru.", "abbreviations": {"Si(CH3)3(O)": "trimethylsiloxide, bound by O"}, "about": "One reaction of two uncharged molecules in the gas. The first is a precursor for atomic layer or chemical vapour deposition, a fragment of one or the product of its earlier exchanges, and the other a co-reactant, etchant, by-product or radical that it may meet. Such reactions run where doses overlap, and are only analogues of those on a surface. The reaction was listed by rule, so the same pair may react faster in another way, and its molecules may never have been made. Each is taken as a monomer, though some, such as BH3 and many of Al's, dimerise. Formulas show which atoms are joined, and no multiple bonds.", "method": {"program": "PySCF 2.15.1, in Gaussian basis sets with density fitting. Elements beyond Kr have scalar-relativistic core potentials, and lighter ones no relativity.", "search": "The learned potential OrbMol-v2 searched each molecule's shapes, conformers and spins. It sought the path from random guesses with the bonds half made, and by drawing the free molecules together, and followed each saddle down on both sides. Isomers of one complex are taken to interconvert freely.", "structures": "The lowest few forms of each molecule and the lowest path's saddles were relaxed in ωB97X-D3(BJ), in def2-TZVP with def2-SVP on C and H. So were that path's intermediates, and the reactants' complex and the deepest one where the potential binds them by over 34 kJ/mol, in one whole spin. That functional also gave the harmonic vibrations (by finite differences), the dipoles, the Mayer bond orders and the Hirshfeld charges, whose free atoms are spherical, spin-restricted Hartree–Fock ones.", "energies": "Single points on those structures in def2-TZVPD, with no counterpoise correction. ωB97M-V is the main method, and each molecule has the spin that is lowest in it. Open shells are unrestricted, and so is a singlet saddle, pair's complex or molecule with a partly filled d shell, where ωB97X-D3(BJ) finds that lower. Those states were tested for stability only in that functional, from which the others start. The d⁰ molecules of Cr, Ru and Os were tested too, unless a doubt says otherwise, but are taken as open shells only where all four functionals prefer that by 8 kJ/mol or more, since exact exchange favours it. Other singlet molecules are restricted and untested. r²SCAN has no exact exchange, and usually puts barriers too low. Spin–orbit coupling is left out, but for the levels of free O, OH and halogen atoms, which are from separate first-order PBE0 runs in our DFT code.", "thermal_terms": "Ideal gases at 1 bar, of rigid rotors with unscaled harmonic vibrations, each in one conformer. The entropy of modes under about 100 cm⁻¹ is damped by Grimme's formula. All the methods share these terms.", "rates": "Transition-state theory from the free reactants over each saddle, with Eckart's tunnelling. That is in series with their meeting, as hard spheres 5 Å across, and with the products' parting, by detailed balance with such a meeting (or for a single product, with its falling apart at kT/h). They're forward rates, in the limit of high pressure, with any complex in a steady state. An error of 10 kJ/mol changes one eightfold at 300 °C. The shared entropies' error can be tenfold too, and isn't in the spread."}, "known_errors": ["Against measurements on small molecules, ωB97M-V missed three of our five marks. Its reaction enthalpies are off by 7 kJ/mol on average (8%) in 27 cases with no transition metal, which passed, and by 20 (24%) in 14 with one, which missed. Its 16 rates of abstraction are off threefold on average, which passed. Its 12 other rates are off twentyfold, and their changes between like cases by 106%, which missed. The worst are its only two of transition metals: Ti(NMe2)4 with NH3 is ten million times too slow, for no known reason, and Fe(CO)4 with H2, which changes spin, 20,000 times too fast. Its 20 activation energies are off by 7 kJ/mol (42%), which missed. In that order CCSD(T), which lacks that Ti case, is off by 6%, 16%, elevenfold, eightfold and 21%. Four more cases have no calculated rate. Nearly all the rates are of silanes and germanes, and none is of Mo, W, Ru, Rh or Ir, nor of an exchange between centres, a silylation, an addition to an oxo or a transfer of O.", "In 47 random cases with a rate, most of them small, a separate search from other random starts gave one over ten times higher in 1 (2%), by 300,000 times, and over ten times lower in 2.", "DFT refines only the potential's lowest saddle for a stage, unless that fails. "], "molecules": {"RuO4": {"spin": "singlet", "charges_e": ["Ru +1.07"], "dipole_D": 0.0, "symmetry_number": 12}, "SiCl(CH3)3": {"spin": "singlet", "reacting_bonds": ["Si–Cl 2.08 Å, order 1.09"], "charges_e": ["Si +0.39"], "dipole_D": 2.32, "symmetry_number": 3}, "RuO3(Si(CH3)3(O))Cl": {"spin": "singlet", "reacting_bonds": ["Ru–Cl 2.33 Å, order 0.94", "Si–O 1.68 Å, order 0.92"], "charges_e": ["Ru +1.01", "Si +0.42"], "dipole_D": 2.22, "symmetry_number": 1}}, "the_parted_bond_in_the_product": "Si–Cl 3.33 Å, order 0.00", "reaction_enthalpy_at_298_K_kJ_mol": {"ωB97M-V": 91.9, "PW6B95-D3(BJ)": 78.4, "PBE0-D3(BJ)": 84.4, "r²SCAN-D4": 72.2, "range": "19.7 kJ/mol, 24% of their mean size", "signs": "agree"}, "of_which_zero_point_kJ_mol": 3.7, "reaction_entropy_at_298_K_J_mol_K": -145.7, "ωB97M-V_reaction_free_energy_at_1_bar_kJ_mol": {"100 °C": 147.3, "200 °C": 163.2, "300 °C": 179.0, "400 °C": 194.8}, "paths": [{"whole_spin": "singlet", "tries": 128, "path": "The lowest found. A lower one may exist.", "stages": [{"saddle_between": "the reactants' complex and the product, by descents in DFT", "imaginary_mode_cm-1": "180i", "enthalpy_over_the_free_reactants_at_298_K_kJ_mol": {"ωB97M-V": 140.8, "PW6B95-D3(BJ)": 131.1, "PBE0-D3(BJ)": 136.0, "r²SCAN-D4": 126.0, "range": "14.8 kJ/mol, 11% of their mean size", "signs": "agree"}, "of_which_zero_point_kJ_mol": 2.9, "entropy_at_298_K_J_mol_K": -159.8, "parting": ["Si–Cl 2.43 Å, order 0.55"], "forming": ["Ru–Cl 2.70 Å, order 0.51", "Si–O 1.98 Å, order 0.47"], "charge_on_the_first_reactants_atoms_e": 0.09, "structure_Å": "Ru 0.00 0.00 0.00; O 0.50 0.88 -1.30; O -1.12 0.79 1.06; O 1.33 -0.09 0.98; O -0.34 -1.57 -0.38; C -2.71 2.21 2.45; H -3.47 2.99 2.64; H -2.97 1.33 3.05; H -1.73 2.58 2.79; Si -2.75 1.82 0.60; C -4.56 1.45 0.34; H -4.79 0.43 0.68; H -4.85 1.52 -0.72; H -5.17 2.15 0.93; C -2.07 3.29 -0.32; H -2.35 4.22 0.21; H -2.46 3.33 -1.35; H -0.97 3.26 -0.38; Cl -2.36 0.32 -1.27"}]}], "rates": {"°C": [100, 200, 300, 400], "log10_rate_constant_cm3_per_molecule_and_s": {"ωB97M-V": [-34.5, -30.3, -27.4, -25.4], "PW6B95-D3(BJ)": [-33.2, -29.2, -26.6, -24.7], "PBE0-D3(BJ)": [-33.9, -29.7, -27.0, -25.1], "r²SCAN-D4": [-32.5, -28.6, -26.1, -24.3], "range": [2.0, 1.7, 1.3, 1.1]}, "ωB97M-V_log10_chance_per_collision": [-25.0, -20.7, -18.0, -16.0], "ωB97M-V_limited_at_300_°C_by": "a saddle", "ωB97M-V_tunnelling_factor_at_the_highest_saddle": [1.0, 1.0, 1.0, 1.0]}, "doubts": ["A single product has to lose its energy in collisions, so at a reactor's low pressure the rate can be far lower, or the product may fall apart in another way.", "Some of these results are doubtful; see the notes after them."], "notes_on_the_results": {"doubts": ["In ωB97X-D3(BJ) RuO3(Si(CH3)3(O))Cl has a singlet form at least 125 kJ/mol lower, in which a new Cl–O bond has formed, so it may not last.", "RuO3(Si(CH3)3(O))Cl also has a triplet, whose energy over the closed shell in kJ/mol is -21 in ωB97M-V, -2 in PW6B95-D3(BJ), -1 in PBE0-D3(BJ), +38 in r²SCAN-D4. Exact exchange favours such states, and the functionals don't all clearly prefer it, so every method's values are for the closed shell."]}, "run_times": ["search over shapes, conformers and spins, with the learned potential OrbMol-v2, 3 runs (5 to 19 atoms): 20 to 105 s each on 4 vCPUs (AMD EPYC, Intel Xeon).", "ωB97X-D3(BJ) relaxations and vibrations, and single points in four functionals, in PySCF, 3 runs (5 to 14 atoms): 175 to 1,691 s each on 8 vCPUs (AMD EPYC, Intel Xeon).", "ωB97X-D3(BJ) relaxations and vibrations, and single points in four functionals, in PySCF, 3 runs (19 atoms): 2,649 to 4,420 s each on 16 vCPUs (AMD EPYC).", "search for a reaction's path, with the learned potential OrbMol-v2, 2 runs (19 atoms): 497 to 583 s each on 16 vCPUs (AMD EPYC, Intel Xeon).", "ωB97X-D3(BJ) saddle search and vibrations, and single points in four functionals, in PySCF (19 atoms): 5,663 s on 16 vCPUs (Intel Xeon)."]}